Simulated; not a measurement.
{"subject": "Segregation of In to the Σ5 (001) twist boundary of Cu (fcc)", "series": ["Guests at the Σ5 (001) twist boundary of Cu (fcc), in which the guest changes", "In at the grain boundaries of Cu (fcc), in which the boundary changes", "In at the Σ5 (001) twist boundary of fcc metals, in which the host changes"], "method": "Plane-wave PAW r²SCAN, at a cutoff of 450 eV, with no spin–orbit coupling, zero-point energy or entropy. The periodic cell has 150 sites and one guest for every 0.64 nm² of the boundary, 8.0 Å from its images. Its size is fixed, and its second boundary, whose atoms are held, is 14.6 Å away. The learned potential PET-MAD proposed forms at the boundary from 35 starts. r²SCAN relaxed 6 of those forms, mostly the likeliest to be lowest. The perfect crystal, in a cell of 108 sites, was searched likewise. The starts had the guest both on sites and in holes, and an atom that it replaces goes to the perfect crystal. The boundary has more symmetry than the whole cell, so some of the forms that were relaxed may be near copies. Only the lowest of any that match is listed. A guest beside a vacancy wasn't tried, and a large one may lie lower there. Relaxations ran to 0.015 eV/Å, looser than the program's default, on 6 k-points with a Gaussian smearing of 0.25 eV. Each energy is a single point on 33 k-points, at a smearing of 0.15 eV, with a search for lower electronic states, extrapolated to no smearing. In those the program solves a few k-points and interpolates to the rest, which isn't its default, and the search's trials take a coarser mesh. The other cells' meshes are about as dense. The other methods are such single points on r²SCAN's lowest structures, scaled to their own volume of Cu: PBEsol (360 eV, lengths × 0.9964) and RPBE (360 eV, lengths × 1.0269). Neighbours are an element's atoms up to 1.25 times as far as its nearest. A segregation energy is a form's energy less that of the guest's lowest form in the perfect crystal, so a negative one means that the boundary binds it. Whether the guest would dissolve or precipitate isn't tested.", "known_errors": "In our tests on 14 cases in metals, twice the area moved the lowest segregation energy by 0.04 eV on average (6% of the mean size, and at most 0.20 eV), and the change in the work of separation by 0.05 eV on average (5% of the mean size, and at most 0.39 eV). Harder searches on other potentials found a form over 0.05 eV lower, in the bulk or at the boundary, in none of 40 random cases, and on the faces in 1 of 40.", "lab_check": "This sort missed its lab check, of segregation energies in metals. Differences between guests' enthalpies in one metal were off by 0.43 eV, or 139% of their measured size. The median of three of our higher-energy boundaries stood for a polycrystal. Ours is the lowest site's energy at 0 K, while a measurement is made hot, and averages over many sites.", "clean_boundary": {"method": "r²SCAN", "crystal": "fcc", "sigma": 5, "disorientation_deg": 36.87, "energy_J_m2": 0.824, "excess_volume_A": 0.3, "work_of_separation_J_m2": 2.66, "roomiest_hole_radius_A": 1.87, "roomiest_hole_radius_in_the_bulk_A": 1.79, "repeat_in_coincidence_cells": 1, "found_by": "A search of 11,328 trials on interatomic potentials, ranked by the learned PET-MAD, varied the grains' slide, the boundary's number of atoms and its repeat, at the crystal's composition. r²SCAN relaxed the lowest candidates, and this is the lowest of those that ended soundly, or the simplest that ties with it. Another form lies within 3% of its energy."}, "in_the_perfect_crystal": [{"form": "in place of Cu", "r²SCAN": {"site_without_the_guest": {"neighbours": "12 Cu at a mean 2.53 Å", "Voronoi_volume_A3": 11.4}, "guest_to_neighbours_A": {"Cu": [2.61, 2.62, 2.62, 2.62, 2.62, 2.62, 2.62, 2.62, 2.62, 2.62, 2.62, 2.62]}, "guest_Voronoi_volume_A3": 12.6, "largest_move_of_the_host_A": 0.09, "guest_Bader_charge_e": 0.42}}], "at_the_boundary": [{"form": "in place of Cu, 0.9 Å from the plane (the roomiest site)", "r²SCAN": {"site_without_the_guest": {"neighbours": "12 Cu at a mean 2.62 Å", "Voronoi_volume_A3": 13.0}, "guest_to_neighbours_A": {"Cu": [2.68, 2.69, 2.69, 2.69, 2.7, 2.7, 2.71, 2.71, 2.71, 2.71, 2.71, 2.71]}, "guest_Voronoi_volume_A3": 14.2, "largest_move_of_the_host_A": 0.11, "guest_Bader_charge_e": 0.44, "segregation_energy_eV": -0.71}}, {"form": "in place of Cu, 2.9 Å from the plane (the tightest site)", "r²SCAN": {"site_without_the_guest": {"neighbours": "12 Cu at a mean 2.52 Å", "Voronoi_volume_A3": 11.3}, "guest_to_neighbours_A": {"Cu": [2.68, 2.68, 2.69, 2.69, 2.69, 2.69, 2.69, 2.69, 2.7, 2.71, 2.71, 2.71]}, "guest_Voronoi_volume_A3": 14.1, "largest_move_of_the_host_A": 1.18, "guest_Bader_charge_e": 0.44, "segregation_energy_eV": -0.67}}, {"form": "in place of Cu, 1.1 Å from the plane", "r²SCAN": {"site_without_the_guest": {"neighbours": "10 Cu at a mean 2.51 Å", "Voronoi_volume_A3": 12.2}, "guest_to_neighbours_A": {"Cu": [2.48, 2.6, 2.63, 2.63, 2.64, 2.68, 2.68, 2.68, 2.74, 2.78, 2.94]}, "guest_Voronoi_volume_A3": 14.2, "largest_move_of_the_host_A": 0.28, "guest_Bader_charge_e": 0.43, "segregation_energy_eV": -0.44}}], "lowest_form": {"segregation_energy_eV": {"r²SCAN": -0.71, "PBEsol": -0.72, "RPBE": -0.6}, "agreement": "The methods agree on the sign. In r²SCAN, PBEsol and RPBE the boundary binds the guest. They span 0.12 eV, or 17% of the largest."}, "cohesion": {"method": "The cell is parted at the weakest cut that was found for the clean boundary (others may be as weak) by 13 Å of vacuum, with a dipole correction, and relaxed. The change in the work of separation is the guest's energy on the faces less that in its lowest form at the boundary (Rice and Wang's measure), so a positive one strengthens it and a negative one embrittles it. This is ideal brittle parting, with no plasticity, and it matters only as far as the guest gathers there. r²SCAN relaxed 2 of the potential's forms on the faces.", "lab_check": "This sort passed its lab check, of the sign of a guest's effect on cohesion in metals. Most of those measurements are loose, and the size of the change is unchecked.", "with_the_guest_in_its_lowest_form_on_or_just_under_either_face": {"form": "in place of Cu, 0.5 Å beyond the outermost plane of a face", "r²SCAN": {"site_without_the_guest": {"neighbours": "8 Cu at a mean 2.51 Å"}, "guest_off_that_site_A": 0.5, "guest_to_neighbours_A": {"Cu": [2.66, 2.66, 2.66, 2.66, 2.85, 2.85, 2.85, 2.85]}, "largest_move_of_the_host_A": 0.1, "guest_Bader_charge_e": 0.32, "change_in_work_function_eV": -0.03, "segregation_energy_eV": -1.27}, "change_in_work_of_separation_eV_per_guest": {"r²SCAN": -0.57, "PBEsol": -0.54, "RPBE": -0.44}, "at_this_coverage": {"r²SCAN": {"J_m2": -0.14, "percent_of_the_clean_work": -5.4}}, "agreement": "The methods agree on the sign. In r²SCAN, PBEsol and RPBE it lowers the work of separation of the boundary. They span 0.13 eV, or 23% of the largest."}, "with_the_guest_left_where_that_cut_finds_it": "the same form"}, "structure": {"about": "The lowest form at the boundary, relaxed in r²SCAN, in Å, from the guest outwards. The boundary is normal to z.", "cell": [[5.654, 5.654, 0.0], [-5.654, 5.654, 0.0], [-2.822, -0.526, 27.417]], "atoms": "In 0.00 0.00 0.00; Cu 0.53 1.71 -2.00; Cu -1.72 0.51 -1.99; Cu 1.72 -0.53 -2.00; Cu -0.52 -1.73 -1.99; Cu -2.41 1.21 0.21; Cu -1.21 -2.41 0.21; Cu 2.41 -1.21 0.21; Cu 0.56 -1.71 2.02; Cu -1.71 -0.55 2.03; Cu 1.21 2.42 0.21; Cu 1.71 0.56 2.02; Cu -0.55 1.72 2.03; Cu -3.30 -1.10 0.23; Cu 1.11 -3.30 0.23; Cu 3.31 1.11 0.23; Cu -1.10 3.31 0.23; Cu 0.00 -0.01 -3.75; Cu 0.00 0.00 3.80; Cu 2.83 2.82 -1.75; Cu 2.83 -2.83 -1.75; Cu -0.52 3.98 -1.95; Cu 3.99 0.50 -1.95; Cu -3.99 -0.53 -1.95; Cu 0.52 -4.00 -1.95; Cu -2.83 -2.82 2.05; Cu -2.83 2.83 2.05; Cu -3.99 0.58 1.98; Cu -0.57 -4.00 1.98; Cu -1.16 2.27 -3.71; Cu 4.00 -0.57 1.99; Cu 0.58 4.00 1.98; Cu 2.28 1.15 -3.71; Cu -2.28 -1.17 -3.71; Cu 1.16 -2.29 -3.71; Cu -1.13 -2.26 3.80; Cu -2.26 1.13 3.80; Cu 2.27 -1.13 3.80; Cu 1.13 2.27 3.80; Cu 1.15 3.38 -3.71; Cu -3.40 1.14 -3.71; Cu 3.39 -1.16 -3.71; Cu -1.15 -3.41 -3.71; Cu 1.12 -3.40 3.80; Cu -3.40 -1.12 3.80; Cu 3.40 1.12 3.80; Cu -1.11 3.41 3.80; Cu -5.65 0.00 0.01; Cu 0.57 1.69 -5.50; Cu -1.70 0.55 -5.50; Cu 1.70 -0.58 -5.50; Cu -0.56 -1.72 -5.50; Cu -1.69 -0.56 5.57; Cu 1.70 0.57 5.57; Cu -0.56 1.70 5.57; Cu 0.57 -1.69 5.58; Cu 5.65 -0.01 -3.76; Cu -0.57 3.94 -5.51; Cu 3.95 0.56 -5.51; Cu -3.95 -0.58 -5.51; Cu 2.83 2.81 -5.51; Cu 0.57 -3.96 -5.51; Cu -5.65 0.00 3.80; Cu 2.83 -2.84 -5.52; Cu -2.82 -2.82 5.57; Cu -2.82 2.83 5.57; Cu -0.56 -3.95 5.58; Cu -3.96 0.57 5.58; Cu 3.96 -0.57 5.58; Cu 0.57 3.96 5.59; Cu 0.00 -0.01 -7.28; Cu 0.00 0.01 7.35; Cu -1.13 2.24 -7.29; Cu 2.26 1.12 -7.29; Cu -2.26 -1.14 -7.29; Cu 1.13 -2.27 -7.29; Cu -2.26 1.13 7.35; Cu 1.14 2.26 7.36; Cu -1.14 -2.26 7.36; Cu 2.27 -1.13 7.36; Cu 1.13 3.38 -7.29; Cu -3.39 1.12 -7.29; Cu 3.39 -1.14 -7.29; Cu -1.13 -3.41 -7.29; Cu 3.39 1.13 7.35; Cu -3.38 -1.13 7.36; Cu -1.14 3.39 7.36; Cu 1.14 -3.39 7.36; Cu 5.66 -0.01 -7.29; Cu -1.69 0.55 -9.07; Cu 1.70 -0.58 -9.07; Cu -0.56 -1.71 -9.07; Cu 0.57 1.68 -9.08; Cu 0.57 -1.69 9.09; Cu -5.65 0.01 7.36; Cu -0.59 1.69 9.15; Cu -1.70 -0.54 9.15; Cu 1.73 0.58 9.15; Cu -0.56 3.94 -9.07; Cu 2.83 2.81 -9.07; Cu -3.96 -0.58 -9.07; Cu 3.96 0.55 -9.07; Cu 2.83 -2.84 -9.07; Cu 0.57 -3.97 -9.08; Cu 0.57 3.96 9.09; Cu -3.93 0.58 9.15; Cu -2.81 2.80 9.15; Cu 3.95 -0.54 9.15; Cu -0.59 -3.96 9.15; Cu -2.81 -2.85 9.15; Cu 0.00 -0.02 -10.86; Cu 0.07 -0.02 10.87; Cu -2.26 -1.15 -10.85; Cu -1.14 2.25 -10.86; Cu -1.10 -2.19 10.87; Cu 2.27 1.11 -10.86; Cu 1.13 -2.27 -10.86; Cu 1.07 2.28 10.88; Cu 2.25 -1.20 10.88; Cu -2.26 1.14 11.10; Cu 3.39 -1.15 -10.85; Cu -3.38 1.11 -10.86; Cu 1.13 3.38 -10.86; Cu 1.07 -3.37 10.88; Cu -3.41 -1.20 10.88; Cu -1.10 3.46 10.87; Cu 4.52 2.25 -10.86; Cu -2.26 -4.52 11.10; Cu -5.58 -0.02 10.87; Cu 5.66 -0.02 -10.86; Cu 0.57 1.68 -12.59; Cu -1.70 0.52 -12.65; Cu -0.59 -1.70 -12.65; Cu 1.72 -0.59 -12.66; Cu 0.57 -1.68 12.81; Cu -0.58 0.66 13.03; Cu 0.57 -3.98 -12.59; Cu 1.73 1.65 13.04; Cu 3.95 0.52 -12.65; Cu -0.59 3.95 -12.65; Cu 2.84 -2.82 -12.65; Cu 2.84 2.83 -12.65; Cu -2.75 -0.52 13.03; Cu 2.90 -0.52 13.03; Cu -1.76 2.83 13.03; Cu -1.76 -2.83 13.03; Cu -3.93 1.65 13.04; Cu 1.72 5.06 -12.66; Cu -5.08 -1.68 12.81; Cu -0.58 -5.00 13.03"}, "run_times": ["relaxations with the learned potential PET-MAD, which propose the guest's sites, 3 runs (108 to 150 atoms): 109 to 190 s each on 16 vCPUs (AMD EPYC, Intel Xeon).", "r²SCAN relaxation, 4 runs (108 to 109 atoms): 95 to 339 s each on 8 vCPUs (AMD EPYC, Intel Xeon).", "r²SCAN single point, with a search for lower electronic states, in the DFT code, 4 runs (108 to 150 atoms): 354 to 1,585 s each on 16 vCPUs (AMD EPYC, Intel Xeon).", "PBEsol stresses of the perfect crystal, for its lattice, in the DFT code (1 atoms): 4 s on 16 vCPUs (AMD EPYC).", "PBEsol single point, with a search for lower electronic states, in the DFT code, 2 runs (108 atoms): 319 to 676 s each on 8 vCPUs (AMD EPYC, Intel Xeon).", "RPBE stresses of the perfect crystal, for its lattice, in the DFT code (1 atoms): 5 s on 16 vCPUs (AMD EPYC).", "RPBE single point, with a search for lower electronic states, in the DFT code, 2 runs (108 atoms): 466 to 721 s each on 8 vCPUs (AMD EPYC, Intel Xeon).", "r²SCAN relaxation (150 atoms): 11 s on one H200.", "r²SCAN relaxation, 10 runs (150 atoms): 131 to 662 s each on 16 vCPUs (AMD EPYC, Intel Xeon).", "r²SCAN single point, with a search for lower electronic states, in the DFT code, 7 runs (150 atoms): 51 to 66 s each on one H100.", "PBEsol single point, with a search for lower electronic states, in the DFT code, 2 runs (150 atoms): 25 to 32 s each on one H100.", "PBEsol single point, with a search for lower electronic states, in the DFT code (150 atoms): 820 s on 16 vCPUs (AMD EPYC).", "RPBE single point, with a search for lower electronic states, in the DFT code, 2 runs (150 atoms): 27 to 35 s each on one H100.", "RPBE single point, with a search for lower electronic states, in the DFT code (150 atoms): 862 s on 16 vCPUs (AMD EPYC).", "r²SCAN relaxation, 3 runs (150 to 151 atoms): 12 to 14 s each on one H100.", "PBEsol single point, with a search for lower electronic states, in the DFT code (150 atoms): 29 s on one H200.", "RPBE single point, with a search for lower electronic states, in the DFT code (150 atoms): 31 s on one H200."]}